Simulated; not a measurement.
{"property": "nucleation of a metal on a surface: a small cluster, flat against heaped", "metal": "Al", "atoms": 2, "substrate": "Ir(111)", "series": ["Al clusters on Ir(111), by the number of atoms", "Clusters of 2 atoms on Ir(111), by the metal", "Clusters of 2 Al atoms, by the substrate"], "slab": "The slab was cut from the bulk crystal, and its lowest 32 atoms are held. Its cell has 64 atoms.", "method": "Plane-wave PAW DFT, with a dipole correction, a 3×3 k-mesh and 0.15 eV of Gaussian smearing, from which the energies are extrapolated to none. r²SCAN+rVV10 (cutoff 570 eV) chose the structures. RPBE (420 eV) and PBEsol (420 eV) relaxed those again wherever they give a value, with no wider search. Each of these has its own lattice constant. In the DFT code each final energy had a search for lower electronic states with collinear spins, which doesn't try every magnetic order. There is no spin–orbit, zero-point or thermal term, and no vibrations were calculated. The free atom is in each method's lowest state, which needn't be the real atom's.", "search": "The learned potentials PET-MAD-S v1.6.0 and PET-OMat-S v1.0.0 (with D3) relaxed 200 random, grown and altered starts, and any that split or came within 4.3 Å of its periodic image was dropped. r²SCAN+rVV10 at 450 eV on a 2×2 k-mesh shifted off Γ began to relax 6 of their low structures, and went on with 3, of which 1 had the full settings. A potential also chose some of the relaxations' steps, but every structure here ends on DFT's own forces (at most 0.06 eV/Å, or 0.08 in the other relaxed methods).", "definitions": "A cluster is heaped if an atom sits on top of others, or stands over 1.2 Å above one and clearly further from the slab, so an upright one counts. Any other is called flat, and can be tilted, puckered or even three-dimensional. Either may be a saddle. One under which a bond of the slab has parted counts apart, as reacted. Reactions, alloying and defects weren't searched for. But for their difference, the energies are of the lower of flat and heaped, and a positive binding is a gain.", "known_errors": "This method missed our own marks against measurements. In r²SCAN+rVV10, dimers' binding on metals had a median error of 47% (0.09 eV; always guessing the measured median gives 34%), too strong in 6 of 14, with the right sign in 10 of 11 changes over 0.1 eV. Lone atoms' binding, nearly all on metals, had a median error of 26% (0.53 eV; always guessing the measured median gives 15%), too strong in 21 of 26, with the right sign in 48 of 62 changes over 0.1 eV. Whether the flat cluster of six is the lower gave the observed wetting in 50 of 59 pairs, and wrongly said 'wets' in 9 and 'does not wet' in 0, while guessing that metals alone are wetted gets 50. No nitride, silica or passivated face was among these. A search of twice the effort from another seed, on 25 random pairs of this sort, ended over 0.1 eV lower for 8 of 129 structures and as much higher for 1 (by at most 1.2 eV, or 11% of that one's binding against free atoms). It found 6 forms that the first hadn't, and missed 3. With a denser mesh (and a metal one layer thicker) or a wider sheet, the binding per atom of 12 clusters of four against free atoms moved by at most 0.09 eV (2%). Heaped less flat moved by at most 0.11 eV (10% of its mean size), but for one case whose new search missed the lowest heap, by 2.0 eV.", "energies_eV": {"binding per atom, against lone adatoms": {"r²SCAN+rVV10": 0.03, "RPBE": 0.04, "PBEsol": 0.03}, "binding of the last atom, against a lone adatom": {"r²SCAN+rVV10": 0.05, "RPBE": 0.08, "PBEsol": 0.07}, "energy per atom over the bulk metal": {"r²SCAN+rVV10": -1.05, "RPBE": -0.82, "PBEsol": -0.93}, "binding per atom, against free atoms": {"r²SCAN+rVV10": 4.79, "RPBE": 3.98, "PBEsol": 4.74}}, "agreement_on_the_sign": {"binding per atom, against lone adatoms": "too close to tell, as a value is within 0.04 eV of zero"}, "forms_not_found": {"heaped": "The potentials' search gave no heaped structure, so DFT tried none."}, "structures_in_r²SCAN+rVV10": {"surface_cell_ang": [[10.84, 0.0], [5.42, 9.39]], "flat": {"shape": "a line", "raised_atoms": 0, "distances_between_neighbours_ang": [2.75], "each_atom's_nearest_in_the_slab_ang": ["Ir 2.46, Ir 2.47, Ir 2.49", "Ir 2.46, Ir 2.47, Ir 2.49"], "heights_over_the_clean_slab's_highest_atom_but_H_ang": [1.92, 1.92], "largest_move_of_a_slab_atom_but_H_ang": 0.1, "bader_charge_e": 2.78, "atoms'_Hirshfeld_moments_muB": [0.0, 0.0], "moment_of_the_cell_muB": 0.0, "work_function_eV": 4.9, "binding_within_the_cluster_lifted_off_and_frozen_eV": 1.63, "binding_of_that_frozen_cluster_to_the_slab_eV": 7.96, "distance_to_its_periodic_image_ang": 8.1, "atoms_from_its_middle_ang": ["Al -0.69 -1.19 0.00", "Al 0.69 1.19 0.00"], "nearest_slab_atoms_ang": ["Ir -0.65 -2.82 -1.85", "Ir 2.12 1.97 -1.85", "Ir -2.08 -0.38 -1.87", "Ir -0.71 1.99 -1.87", "Ir 0.76 -0.44 -1.88"]}}, "lone_adatom": {"binding_against_the_free_atom_eV": {"r²SCAN+rVV10": 4.77, "RPBE": 3.94, "PBEsol": 4.71}, "in_r²SCAN+rVV10": {"each_atom's_nearest_in_the_slab_ang": ["Ir 2.43, Ir 2.43, Ir 2.43"], "heights_over_the_clean_slab's_highest_atom_but_H_ang": [1.83], "largest_move_of_a_slab_atom_but_H_ang": 0.1, "bader_charge_e": 1.48, "atoms'_Hirshfeld_moments_muB": [0.0], "moment_of_the_cell_muB": 0.0, "work_function_eV": 5.05}}, "free_atom's_unpaired_electrons": {"r²SCAN+rVV10": 1.0, "RPBE": 1.0, "PBEsol": 1.0}, "bulk_metal_cohesive_energy_eV": {"r²SCAN+rVV10": 3.74, "RPBE": 3.16, "PBEsol": 3.81}, "clean_slab_in_r²SCAN+rVV10": {"work_function_eV": 5.57}, "run_times": ["search for a cluster's structures on the learned potential PET-MAD-S v1.6.0, 2 runs (65 to 66 atoms): 137 to 205 s each on 8 vCPUs (AMD EPYC, Intel Xeon).", "search for a cluster's structures on the learned potential PET-OMat-S v1.0.0, 2 runs (65 to 66 atoms): 87 to 122 s each on 8 vCPUs (AMD EPYC, Intel Xeon).", "r²SCAN+rVV10 points of a first look at a cluster (first steps chosen on PET-MAD-S v1.6.0, corrected to them), in the DFT code, 5 runs (65 to 66 atoms): 100 to 187 s each on 8 vCPUs (AMD EPYC, AMD EPYC 9755).", "r²SCAN+rVV10 points of a first look at a cluster (first steps chosen on PET-OMat-S v1.0.0, corrected to them), in the DFT code, 5 runs (65 to 66 atoms): 61 to 162 s each on 8 vCPUs (AMD EPYC, AMD EPYC 9755, Intel Xeon).", "r²SCAN+rVV10 points that relax a cluster, with the search for lower states (first steps chosen on PET-MAD-S v1.6.0, corrected to them), in the DFT code, 2 runs (65 to 66 atoms): 1,082 to 1,127 s each on 16 vCPUs (AMD EPYC, Intel Xeon).", "RPBE points that relax a cluster, with the search for lower states (first steps chosen on PET-MAD-S v1.6.0, corrected to them), in the DFT code, 2 runs (65 to 66 atoms): 299 to 506 s each on 16 vCPUs (AMD EPYC, Intel Xeon).", "PBEsol points that relax a cluster, with the search for lower states (first steps chosen on PET-MAD-S v1.6.0, corrected to them), in the DFT code, 2 runs (65 to 66 atoms): 446 to 512 s each on 16 vCPUs (AMD EPYC 9755, Intel Xeon).", "r²SCAN+rVV10 single points of a cluster lifted off its slab, with the search for lower states, in the DFT code (2 atoms): 201 s on 8 vCPUs (AMD EPYC).", "r²SCAN+rVV10 relaxation of a bulk metal in the DFT code, 2 runs (1 atoms): 8 to 12 s each on 8 vCPUs (AMD EPYC).", "r²SCAN+rVV10 relaxation of a clean slab (64 atoms): 576 s on 16 vCPUs (AMD EPYC).", "test of whether clusters break a slab's bonds, on the learned potential PET-MAD-S v1.6.0 (68 atoms): 110 s on 4 vCPUs (AMD EPYC).", "test of whether clusters break a slab's bonds, on the learned potential PET-OMat-S v1.0.0 (68 atoms): 61 s on 4 vCPUs (AMD EPYC).", "RPBE relaxation of a bulk metal in the DFT code, 2 runs (1 atoms): 6 to 9 s each on 8 vCPUs (AMD EPYC).", "RPBE relaxation of a clean slab, 2 runs (64 atoms): 17 to 222 s each on 16 vCPUs (AMD EPYC).", "PBEsol relaxation of a bulk metal in the DFT code, 2 runs (1 atoms): 5 to 8 s each on 8 vCPUs (AMD EPYC).", "PBEsol relaxation of a clean slab, 2 runs (64 atoms): 17 to 204 s each on 16 vCPUs (AMD EPYC).", "r²SCAN+rVV10 single point of a clean slab, with the search for lower states, in the DFT code (64 atoms): 574 s on 16 vCPUs (AMD EPYC).", "r²SCAN+rVV10 states of a free atom in the DFT code (1 atoms): 332 s on 8 vCPUs (AMD EPYC).", "RPBE single point of a clean slab, with the search for lower states, in the DFT code (64 atoms): 209 s on 16 vCPUs (AMD EPYC).", "RPBE states of a free atom in the DFT code (1 atoms): 41 s on 8 vCPUs (AMD EPYC).", "PBEsol single point of a clean slab, with the search for lower states, in the DFT code (64 atoms): 223 s on 16 vCPUs (AMD EPYC).", "PBEsol states of a free atom in the DFT code (1 atoms): 65 s on 8 vCPUs (AMD EPYC)."]}